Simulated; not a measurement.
{"title": "Diffusion of Pt through CsCl-type RuSi, as an interstitial", "series": ["Guests in CsCl-type RuSi, between the sites", "Pt in silicides, between the sites"], "method": "Plane-wave PAW DFT in our DFT code, in a neutral periodic cell of the ideal crystal, of fixed size, at 0 K, with no zero-point energy or spin–orbit coupling. The learned potential PET-OMat-S 1.0 proposed starting structures, and gives none of the values. r²SCAN relaxed them with quicker settings: a 2×2×2 k-mesh, a smearing of 0.2 eV, coarser grids, larger cores for a host's late metals, and plane waves that fade out around 390 eV. r²SCAN's energies are single points at those structures, on a 6×6×6 mesh (interpolated from a coarser one) with that cutoff at 570 eV and a search for lower electronic and magnetic states, and are extrapolated from a smearing of 0.1 eV to none. PBEsol, RPBE and optB86b-vdW gave single points on the coarse mesh, with spin only where r²SCAN has moments and with those structures stretched to each one's own lattice, and take r²SCAN's correction for the mesh.", "search": "The potential found 12 forms and tried 64 paths between them. r²SCAN then made 23 relaxations, screened the saddles that could matter by single points, and made 18 climbing-image elastic bands, from bent starts. No saddle's vibrations were calculated. The search lets the guest push out a host atom that stays near, but adds no other defect to the ideal crystal. This is diffusion through the perfect lattice, while in a real film grain boundaries are often much faster.", "definitions": "The migration barrier is the highest saddle of the lowest path found on which the guest can travel without end, over the defect's lowest form. The highest saddle over the guest's own element is the solution energy plus the barrier. The guest comes from face-centred cubic Pt. A relaxation volume is by how much the defect would swell a free crystal, and directions are on the conventional cell's three axes.", "known_errors": "Interstitials' barriers in compounds haven't been checked against measurements. In tests, a final mesh 1.6 times as dense moved 9 barriers by 0.01 eV on average (0.4% of their size, and 0.03 eV at most), and 21 vacancies' formation energies by 0.03 eV on average (1.4% of their size, and 0.13 eV at most). Cells of twice the size moved 14 barriers by 0.09 eV on average (3.0% of their size, and 0.39 eV at most), and 12 vacancies' formation energies by 0.07 eV on average (2.3% of their size, and 0.29 eV at most). VASP in our DFT code's place moved 7 barriers by 0.01 eV on average (0.3% of their size, and 0.02 eV at most), and 4 vacancies' formation energies by 0.01 eV on average (0.3% of their size, and 0.02 eV at most). The search can miss a lower path or form. Of 53 routes that a test searched again, twice as hard and with other potentials, 4 ended with a saddle or a resting form over 0.1 eV lower, and 2 with one that much higher, by up to 23% of the barrier. ", "host": {"name": "CsCl-type RuSi", "structure": "CsCl type", "space_group": "Pm-3m (221)", "r²SCAN lattice constants, Å": [2.914, 2.914, 2.914], "r²SCAN bulk modulus, GPa": 279, "supercell": "108 sites, at least 12.36 Å from their images", "formation energy, eV per atom": {"r²SCAN": -0.65, "PBEsol": -0.71, "RPBE": -0.6, "optB86b-vdW": -0.59}, "r²SCAN mean Bader charges, e": {"Ru": -0.78, "Si": 0.78}, "r²SCAN chemical potentials, in eV from the pure elements'": {"Si-rich": {"Ru": -1.3, "Si": 0.0}}}, "values": {"migration barrier, eV": {"r²SCAN": 0.56, "PBEsol": 0.54, "RPBE": 0.5, "optB86b-vdW": 0.59}, "solution energy, eV": {"r²SCAN": 7.82, "PBEsol": 7.75, "RPBE": 7.07, "optB86b-vdW": 7.16}, "highest saddle over the guest's own element, eV": {"r²SCAN": 8.38, "PBEsol": 8.29, "RPBE": 7.57, "optB86b-vdW": 7.76}, "directions": "That barrier is for travel in all three dimensions.", "with the guest never resting on a host atom's site": {"lowest such form over the lowest of all, eV": {"r²SCAN": 0.32, "PBEsol": 0.26, "RPBE": 0.29, "optB86b-vdW": 0.39}, "migration barrier from that form, eV": {"r²SCAN": 0.24, "PBEsol": 0.29, "RPBE": 0.21, "optB86b-vdW": 0.2}}, "agreement": "r²SCAN, PBEsol, RPBE and optB86b-vdW put the migration barrier from 0.50 to 0.59 eV, a spread of 16% of r²SCAN's value."}, "rates": {"about": "Each is log₁₀ of a rate in s⁻¹, as ν exp(−E/kT) with that functional's energy. ν is 2.5 THz, the frequency in a sine-shaped well of the limiting hop's r²SCAN height, length and mass. That leaves out the entropy and the number of equivalent hops, which can add two or more decades, and an error of 0.1 eV is 0.75 decades at 400 °C.", "one interstitial's passages over the highest saddle": {"100 °C": {"r²SCAN": 4.8, "PBEsol": 5.1, "RPBE": 5.7, "optB86b-vdW": 4.4}, "400 °C": {"r²SCAN": 8.2, "PBEsol": 8.3, "RPBE": 8.7, "optB86b-vdW": 8.0}, "800 °C": {"r²SCAN": 9.8, "PBEsol": 9.9, "RPBE": 10.1, "optB86b-vdW": 9.6}}}, "the lowest form, in r²SCAN": {"form": "The guest is on a site of Si, 0.29 Å from its centre. Empty or shared site: Si (2.6 Å from the guest). An atom of Si (2.6 Å from the guest) lies off the sites, 2.15 Å from an atom of Si. An atom of Si (2.6 Å from the guest) lies off the sites, 2.15 Å from an atom of Si.", "guest's nearest atoms' distances, Å": {"Si": [2.57, 2.57, 2.77, 2.77, 3.05, 3.06, 3.12], "Ru": [2.64, 2.64, 2.64, 2.64, 2.75, 2.75, 2.75, 2.75]}, "guest's moment, μB": 0.0, "relaxation volume, Å³": 29.6, "atoms around the guest (x y z from it, Å)": "Si 0.00 1.07 2.33; Si 0.00 -1.07 2.34; Ru 1.87 -1.50 1.11; Ru -1.87 -1.50 1.11; Ru 1.88 1.50 1.11; Ru -1.87 1.50 1.11; Ru -1.51 1.47 -1.77; Ru -1.51 -1.47 -1.77; Ru 1.51 -1.47 -1.77; Ru 1.51 1.47 -1.77; Si 0.00 2.76 -0.16; Si 0.00 -2.76 -0.16; Si -3.03 0.00 -0.34; Si 3.04 0.00 -0.34; Si 0.00 0.00 -3.12"}, "the highest saddle, in r²SCAN": {"on a hop in which": "the guest moves 1.22 Å", "guest's nearest atoms' distances, Å": {"Si": [2.12, 2.41, 2.43], "Ru": [2.37, 2.38, 2.74, 2.74]}, "guest's Bader charge, e": -1.64, "guest's Bader volume, Å³": 17.3, "guest's moment, μB": 0.0, "relaxation volume, Å³": 31.2, "atoms around the guest (x y z from it, Å)": "Si -1.51 -1.48 0.00; Ru 0.95 0.99 -1.94; Ru 0.95 0.99 1.94; Si 2.32 -0.64 0.00; Si -0.66 2.33 0.00; Ru 0.71 -2.15 -1.54; Ru 0.71 -2.15 1.55; Ru -2.16 0.74 1.54; Ru -2.16 0.74 -1.54; Si 2.16 2.19 0.00; Si -0.66 -0.63 -3.04; Si -0.66 -0.63 3.04"}, "path": {"about": "Energies here are r²SCAN's with the quicker settings, over form A, which is the lowest with the final ones. These hops can be repeated without end, and each round advances the guest by 1.68 Å along [1 1 1] on average.", "forms": {"A": {"energy, eV": 0.0, "form": "The guest is on a site of Si, 0.29 Å from its centre. Empty or shared site: Si (2.6 Å from the guest). An atom of Si (2.6 Å from the guest) lies off the sites, 2.15 Å from an atom of Si. An atom of Si (2.6 Å from the guest) lies off the sites, 2.15 Å from an atom of Si."}, "B": {"energy, eV": 0.12, "form": "The guest lies off the sites, 1.24 Å from the nearest. Empty or shared site: Ru (1.2 Å from the guest). An atom of Ru (2.3 Å from the guest) lies off the sites, 2.17 Å from an atom of Si."}, "C": {"energy, eV": 0.5, "form": "The guest lies off the sites, 0.97 Å from the nearest. Empty or shared site: Si (1.0 Å from the guest). An atom of Si lies off the sites, 2.16 Å from the guest."}}, "hops": [{"from": "B", "to": "C", "in which": "the guest moves 1.22 Å", "top, eV": 0.5}, {"from": "C", "to": "B", "in which": "the guest moves 0.83 Å and an atom of Si moves 0.72 Å", "top, eV": 0.47}]}, "run_times": ["r²SCAN relaxation of the perfect supercell, in our DFT code (108 atoms): 90 s on 16 vCPUs (Intel Xeon).", "r²SCAN single points at the full cutoff, on the fine mesh with a search for lower electronic states, and on the coarse mesh, in our DFT code, 6 runs (108 to 109 atoms): 53 to 57 s each on one H100.", "single points in PBEsol, RPBE, optB86b-vdW, in our DFT code, 2 runs (108 to 109 atoms): 10 to 28 s each on one H100.", "relaxations of a reference crystal or molecule in each functional, in our DFT code, 8 runs (1 to 8 atoms): 6 to 31 s each on 8 vCPUs (AMD EPYC, AMD EPYC 9755).", "a search for forms and paths with the learned potential PET-OMat-S 1.0, which only proposes structures (109 atoms): 624 s on 8 vCPUs (Intel Xeon).", "a stretch of the search for the lowest path, which is many r²SCAN relaxations and elastic bands, in our DFT code (109 atoms): 331 s on one H100."]}